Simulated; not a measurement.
{"series": "Adsorption of O on bare TiO₂ and SrTiO₃", "what_changes": "the form and face", "about": "These values are gathered from the members' own records, and the series may have further members that aren't given here. A pair of members is compared in the methods that have both. The methods disagree on it if two put it in opposite orders, each by more than any stated margin, and it's otherwise too close to tell if one is within that margin. Signs are counted likewise. A percentage is null where the mean size is within the margin. Agreement between methods doesn't show that they're right.", "quantities": [{"quantity": "adsorption energy, in eV", "methods_and_checks": ["Plane-wave PAW DFT, with one adsorbate in a periodic slab's cell. A learned potential proposed the poses, r²SCAN+rVV10 relaxed the best, and the other functionals took its lowest structure, which they relaxed again on metals and left as it was elsewhere, so another form may be lower in them. Each value is for the lowest structure found in which the adsorbate stays whole, counted from the clean slab and the free adsorbate, and is negative for binding. A member that reacted in every start, or in effect in its lowest structure, is missing. Reactions weren't searched for and no barrier was calculated, so a member with no remark on a lower product may be only metastable too. Members can also differ in their cell, as each one's coverage shows, and unlike surfaces in their slab's thickness and in how fully they're ended."], "members": [{"member": "bare rutile TiO₂(110)", "note": "0.9 per nm²; O bonded to the surface's Ti at 2.10 Å; its class is unchecked against measurements", "r²SCAN+rVV10": -1.99, "rev-vdW-DF2": -2.28, "RPBE-D3": -1.74, "HSE06-D3": -1.74, "ωB97M-V": -1.76}, {"member": "bare anatase TiO₂(101)", "note": "0.9 per nm²; O bonded to the surface's Ti at 2.01 Å; its class is unchecked against measurements", "r²SCAN+rVV10": -2.15, "rev-vdW-DF2": -2.46, "RPBE-D3": -1.99, "HSE06-D3": -1.84, "ωB97M-V": -1.87}, {"member": "bare anatase TiO₂(001)", "note": "0.8 per nm²; O bonded to the surface's Ti at 1.82 Å, with 1 Ti–O bond of the slab opened; counted from a metastable form of the clean slab; its class is unchecked against measurements", "r²SCAN+rVV10": -2.98, "rev-vdW-DF2": -3.28, "RPBE-D3": -2.81, "HSE06-D3": -2.8, "ωB97M-V": -2.63}, {"member": "bare tetragonal SrTiO₃(001), TiO₂-ended", "note": "0.8 per nm²; O bonded to the surface's Ti at 1.89 Å; its class is unchecked against measurements", "r²SCAN+rVV10": -2.61, "rev-vdW-DF2": -2.9, "RPBE-D3": -2.5, "HSE06-D3": -2.47, "ωB97M-V": -2.5}, {"member": "bare tetragonal SrTiO₃(001), SrO-ended", "note": "0.8 per nm²; O bonded to the surface's Sr at 2.48 Å; its class is unchecked against measurements", "r²SCAN+rVV10": -2.99, "rev-vdW-DF2": -3.33, "RPBE-D3": -3.02, "HSE06-D3": -2.84, "ωB97M-V": -2.9}], "agreement": {"margin": 0.05, "all methods": {"on_each_member's_sign": {"agree": 5, "disagree": 0}, "on_each_pair's_order": {"agree": 9, "disagree": 0, "too_close_to_tell": 1}}, "rev-vdW-DF2 against r²SCAN+rVV10": {"on_each_member's_sign": {"agree": 5, "disagree": 0}, "on_each_pair's_order": {"agree": 9, "disagree": 0, "too_close_to_tell": 1}, "mean_difference": -0.306, "mean_absolute_difference_as_percent_of_the_mean_size": 12.0, "mean_absolute_difference_in_changes_between_members_as_percent_of_their_mean_size": 4.2}, "RPBE-D3 against r²SCAN+rVV10": {"on_each_member's_sign": {"agree": 5, "disagree": 0}, "on_each_pair's_order": {"agree": 9, "disagree": 0, "too_close_to_tell": 1}, "mean_difference": 0.132, "mean_absolute_difference_as_percent_of_the_mean_size": 5.7, "mean_absolute_difference_in_changes_between_members_as_percent_of_their_mean_size": 21.9}, "HSE06-D3 against r²SCAN+rVV10": {"on_each_member's_sign": {"agree": 5, "disagree": 0}, "on_each_pair's_order": {"agree": 9, "disagree": 0, "too_close_to_tell": 1}, "mean_difference": 0.206, "mean_absolute_difference_as_percent_of_the_mean_size": 8.1, "mean_absolute_difference_in_changes_between_members_as_percent_of_their_mean_size": 15.5}, "ωB97M-V against r²SCAN+rVV10": {"on_each_member's_sign": {"agree": 5, "disagree": 0}, "on_each_pair's_order": {"agree": 9, "disagree": 0, "too_close_to_tell": 1}, "mean_difference": 0.212, "mean_absolute_difference_as_percent_of_the_mean_size": 8.3, "mean_absolute_difference_in_changes_between_members_as_percent_of_their_mean_size": 24.4}}}]}